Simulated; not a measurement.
{"series": "The 180° wall on (21-30), an IDB* with a kink every 2½ cells, whose step moves those kinks, in AlN, a bulk crystal strained across its polar axis, by +4% in both directions, with c relaxed, as in a film, with a defect at (0.667, 0.333, 0) of the non-polar parent's cell, in a supercell of 216 sites", "what_changes": "the defect", "about": "These values are gathered from the members' own records, and the series may have further members that aren't given here. A pair of members is compared in the methods that have both. The methods disagree on it if two put it in opposite orders, each by more than any stated margin, and it's otherwise too close to tell if one is within that margin. Signs are counted likewise. A percentage is null where the mean size is within the margin. Agreement between methods doesn't show that they're right.", "quantities": [{"quantity": "the defect's binding energy to the wall, in eV", "methods_and_checks": ["Plane-wave PAW DFT at 0 K in the DFT code. The structures are r²SCAN+rVV10's, and the other methods are single points on those, scaled to their own lattices. No measured binding energy was found. In cells of 1.5 to 2.25 times the area, those of 54 cases in wurtzites changed on average by 7% of their mean size (one more took another form), three in PbTiO₃ by 27% and nine in HfO₂ by 23%."], "members": [{"member": "C in place of N, with a charge of −1", "r²SCAN+rVV10": 0.057, "r²SCAN": 0.05, "PBEsol": 0.062, "LDA": 0.067, "HSE06": 0.051}, {"member": "O in place of N, with a charge of +1", "r²SCAN+rVV10": 0.101, "r²SCAN": 0.101, "PBEsol": 0.097, "LDA": 0.098, "HSE06": 0.104}, {"member": "a vacancy of N, with a charge of +1", "r²SCAN+rVV10": 0.16, "r²SCAN": 0.157, "PBEsol": 0.143, "LDA": 0.149, "HSE06": 0.145}], "agreement": {"margin": 0.02, "all methods": {"on_each_member's_sign": {"agree": 3, "disagree": 0}, "on_each_pair's_order": {"agree": 3, "disagree": 0}}, "r²SCAN against r²SCAN+rVV10": {"on_each_member's_sign": {"agree": 3, "disagree": 0}, "on_each_pair's_order": {"agree": 3, "disagree": 0}, "mean_difference": -0.00333, "mean_absolute_difference_as_percent_of_the_mean_size": 3.1, "mean_absolute_difference_in_changes_between_members_as_percent_of_their_mean_size": 6.8}, "PBEsol against r²SCAN+rVV10": {"on_each_member's_sign": {"agree": 3, "disagree": 0}, "on_each_pair's_order": {"agree": 3, "disagree": 0}, "mean_difference": -0.00533, "mean_absolute_difference_as_percent_of_the_mean_size": 8.2, "mean_absolute_difference_in_changes_between_members_as_percent_of_their_mean_size": 21.4}, "LDA against r²SCAN+rVV10": {"on_each_member's_sign": {"agree": 3, "disagree": 0}, "on_each_pair's_order": {"agree": 3, "disagree": 0}, "mean_difference": -0.00133, "mean_absolute_difference_as_percent_of_the_mean_size": 7.5, "mean_absolute_difference_in_changes_between_members_as_percent_of_their_mean_size": 20.4}, "HSE06 against r²SCAN+rVV10": {"on_each_member's_sign": {"agree": 3, "disagree": 0}, "on_each_pair's_order": {"agree": 3, "disagree": 0}, "mean_difference": -0.006, "mean_absolute_difference_as_percent_of_the_mean_size": 7.5, "mean_absolute_difference_in_changes_between_members_as_percent_of_their_mean_size": 17.5}}}, {"quantity": "the barrier of the step through the defect, as the mean of its two directions, less the clean wall's, in eV", "methods_and_checks": ["Plane-wave PAW DFT at 0 K in the DFT code. The structures are r²SCAN+rVV10's, and the other methods are single points on those, scaled to their own lattices. These barriers are for a periodic cell, and none has been checked against a measurement. In AlN eight defects' effects on one changed by 100% of their mean size, on average, in a cell of twice the area."], "members": [{"member": "C in place of N, with a charge of −1", "r²SCAN+rVV10": -0.158, "r²SCAN": -0.156, "PBEsol": -0.147, "LDA": -0.151, "HSE06": -0.155}, {"member": "O in place of N, with a charge of +1", "r²SCAN+rVV10": -0.142, "r²SCAN": -0.132, "PBEsol": -0.135, "LDA": -0.142, "HSE06": -0.136}, {"member": "a vacancy of N, with a charge of +1", "r²SCAN+rVV10": -0.26, "r²SCAN": -0.246, "PBEsol": -0.264, "LDA": -0.284, "HSE06": -0.265}], "agreement": {"margin": 0.02, "all methods": {"on_each_member's_sign": {"agree": 3, "disagree": 0}, "on_each_pair's_order": {"agree": 2, "disagree": 0, "too_close_to_tell": 1}}, "r²SCAN against r²SCAN+rVV10": {"on_each_member's_sign": {"agree": 3, "disagree": 0}, "on_each_pair's_order": {"agree": 2, "disagree": 0, "too_close_to_tell": 1}, "mean_difference": 0.00867, "mean_absolute_difference_as_percent_of_the_mean_size": 4.6, "mean_absolute_difference_in_changes_between_members_as_percent_of_their_mean_size": 10.2}, "PBEsol against r²SCAN+rVV10": {"on_each_member's_sign": {"agree": 3, "disagree": 0}, "on_each_pair's_order": {"agree": 2, "disagree": 0, "too_close_to_tell": 1}, "mean_difference": 0.00467, "mean_absolute_difference_as_percent_of_the_mean_size": 3.9, "mean_absolute_difference_in_changes_between_members_as_percent_of_their_mean_size": 12.7}, "LDA against r²SCAN+rVV10": {"on_each_member's_sign": {"agree": 3, "disagree": 0}, "on_each_pair's_order": {"agree": 2, "disagree": 0, "too_close_to_tell": 1}, "mean_difference": -0.00567, "mean_absolute_difference_as_percent_of_the_mean_size": 5.5, "mean_absolute_difference_in_changes_between_members_as_percent_of_their_mean_size": 26.3}, "HSE06 against r²SCAN+rVV10": {"on_each_member's_sign": {"agree": 3, "disagree": 0}, "on_each_pair's_order": {"agree": 2, "disagree": 0, "too_close_to_tell": 1}, "mean_difference": 0.00133, "mean_absolute_difference_as_percent_of_the_mean_size": 2.5, "mean_absolute_difference_in_changes_between_members_as_percent_of_their_mean_size": 9.3}}}, {"quantity": "the highest climb to pass the defect, in the harder direction, less the clean wall's barrier, in eV", "methods_and_checks": ["Plane-wave PAW DFT at 0 K in the DFT code. The structures are r²SCAN+rVV10's, and the other methods are single points on those, scaled to their own lattices. These barriers are for a periodic cell, and none has been checked against a measurement. In AlN eight defects' effects on one changed by 100% of their mean size, on average, in a cell of twice the area."], "members": [{"member": "C in place of N, with a charge of −1", "r²SCAN+rVV10": 0.075, "r²SCAN": 0.068, "PBEsol": 0.078, "LDA": 0.083, "HSE06": 0.069}, {"member": "O in place of N, with a charge of +1", "r²SCAN+rVV10": 0.145, "r²SCAN": 0.147, "PBEsol": 0.134, "LDA": 0.134, "HSE06": 0.147}, {"member": "a vacancy of N, with a charge of +1", "r²SCAN+rVV10": 0.18, "r²SCAN": 0.181, "PBEsol": 0.158, "LDA": 0.163, "HSE06": 0.174}], "agreement": {"margin": 0.02, "all methods": {"on_each_member's_sign": {"agree": 3, "disagree": 0}, "on_each_pair's_order": {"agree": 3, "disagree": 0}}, "r²SCAN against r²SCAN+rVV10": {"on_each_member's_sign": {"agree": 3, "disagree": 0}, "on_each_pair's_order": {"agree": 3, "disagree": 0}, "mean_difference": -0.00133, "mean_absolute_difference_as_percent_of_the_mean_size": 2.5, "mean_absolute_difference_in_changes_between_members_as_percent_of_their_mean_size": 8.6}, "PBEsol against r²SCAN+rVV10": {"on_each_member's_sign": {"agree": 3, "disagree": 0}, "on_each_pair's_order": {"agree": 3, "disagree": 0}, "mean_difference": -0.01, "mean_absolute_difference_as_percent_of_the_mean_size": 9.0, "mean_absolute_difference_in_changes_between_members_as_percent_of_their_mean_size": 23.8}, "LDA against r²SCAN+rVV10": {"on_each_member's_sign": {"agree": 3, "disagree": 0}, "on_each_pair's_order": {"agree": 3, "disagree": 0}, "mean_difference": -0.00667, "mean_absolute_difference_as_percent_of_the_mean_size": 9.0, "mean_absolute_difference_in_changes_between_members_as_percent_of_their_mean_size": 23.8}, "HSE06 against r²SCAN+rVV10": {"on_each_member's_sign": {"agree": 3, "disagree": 0}, "on_each_pair's_order": {"agree": 3, "disagree": 0}, "mean_difference": -0.00333, "mean_absolute_difference_as_percent_of_the_mean_size": 3.5, "mean_absolute_difference_in_changes_between_members_as_percent_of_their_mean_size": 7.6}}}]}